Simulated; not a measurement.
{"property": "nucleation of a metal on a surface: a small cluster, flat against heaped", "metal": "Ru", "atoms": 5, "substrate": "Ta(110)", "series": ["Ru clusters on Ta(110), by the number of atoms", "Clusters of 5 atoms on Ta(110), by the metal", "Clusters of 5 Ru atoms, by the substrate"], "slab": "The slab was cut from the bulk crystal, and its lowest 48 atoms are held. Its cell has 96 atoms.", "method": "Plane-wave PAW DFT, with a dipole correction, a 3×3 k-mesh and 0.15 eV of Gaussian smearing, from which the energies are extrapolated to none. r²SCAN+rVV10 (cutoff 450 eV) chose the structures. RPBE (420 eV) and PBEsol (420 eV) relaxed those again wherever they give a value, with no wider search. Each of these has its own lattice constant. In the DFT code each final energy had a search for lower electronic states with collinear spins, which doesn't try every magnetic order. There is no spin–orbit, zero-point or thermal term, and no vibrations were calculated. The free atom is in each method's lowest state, which needn't be the real atom's.", "search": "The learned potentials PET-MAD-S v1.6.0 and PET-OMat-S v1.0.0 (with D3) relaxed 240 random, grown and altered starts, and any that split or came within 4.3 Å of its periodic image was dropped. r²SCAN+rVV10 at 450 eV on a 2×2 k-mesh shifted off Γ began to relax 13 of their low structures, and went on with 5, of which 3 had the full settings. A potential also chose some of the relaxations' steps, but every structure here ends on DFT's own forces (at most 0.06 eV/Å, or 0.08 in the other relaxed methods).", "definitions": "A cluster is heaped if an atom sits on top of others, or stands over 1.2 Å above one and clearly further from the slab, so an upright one counts. Any other is called flat, and can be tilted, puckered or even three-dimensional. Either may be a saddle. One under which a bond of the slab has parted counts apart, as reacted. Reactions, alloying and defects weren't searched for. But for their difference, the energies are of the lower of flat and heaped, and a positive binding is a gain.", "known_errors": "This method missed our own marks against measurements. In r²SCAN+rVV10, dimers' binding on metals had a median error of 47% (0.09 eV; always guessing the measured median gives 34%), too strong in 6 of 14, with the right sign in 10 of 11 changes over 0.1 eV. Lone atoms' binding, nearly all on metals, had a median error of 26% (0.53 eV; always guessing the measured median gives 15%), too strong in 21 of 26, with the right sign in 48 of 62 changes over 0.1 eV. Whether the flat cluster of six is the lower gave the observed wetting in 50 of 59 pairs, and wrongly said 'wets' in 9 and 'does not wet' in 0, while guessing that metals alone are wetted gets 50. No nitride, silica or passivated face was among these. A search of twice the effort from another seed, on 25 random pairs of this sort, ended over 0.1 eV lower for 8 of 129 structures and as much higher for 1 (by at most 1.2 eV, or 11% of that one's binding against free atoms). It found 6 forms that the first hadn't, and missed 3. With a denser mesh (and a metal one layer thicker) or a wider sheet, the binding per atom of 12 clusters of four against free atoms moved by at most 0.09 eV (2%). Heaped less flat moved by at most 0.11 eV (10% of its mean size), but for one case whose new search missed the lowest heap, by 2.0 eV.", "energies_eV": {"heaped less flat, for the whole cluster (positive if flat is lower)": {"r²SCAN+rVV10": 3.01, "RPBE": 3.04, "PBEsol": 2.86}, "binding per atom, against lone adatoms": {"r²SCAN+rVV10": -0.13, "RPBE": -0.16, "PBEsol": -0.06}, "binding of the last atom, against a lone adatom": {"r²SCAN+rVV10": -0.16, "RPBE": -0.23, "PBEsol": -0.07}, "energy per atom over the bulk metal": {"r²SCAN+rVV10": -0.11, "RPBE": -0.27, "PBEsol": 0.09}, "binding per atom, against free atoms": {"r²SCAN+rVV10": 6.78, "RPBE": 6.25, "PBEsol": 7.67}, "binding against two clusters, of 3 and 2 atoms": {"r²SCAN+rVV10": 0.03, "RPBE": -0.07, "PBEsol": 0.14}}, "agreement_on_the_sign": {"heaped less flat, for the whole cluster (positive if flat is lower)": "all 3 methods agree", "binding per atom, against lone adatoms": "all 3 methods agree"}, "structures_in_r²SCAN+rVV10": {"surface_cell_ang": [[11.41, -8.07], [7.61, 10.76]], "flat": {"shape": "planar", "raised_atoms": 0, "distances_between_neighbours_ang": [2.74, 2.78, 2.85, 2.9], "each_atom's_nearest_in_the_slab_ang": ["Ta 2.41, Ta 2.44", "Ta 2.41, Ta 2.44", "Ta 2.41, Ta 2.52", "Ta 2.42, Ta 2.51", "Ta 2.42, Ta 2.45"], "heights_over_the_clean_slab's_highest_atom_but_H_ang": [1.79, 1.8, 1.91, 1.89, 1.78], "largest_move_of_a_slab_atom_but_H_ang": 0.17, "bader_charge_e": -4.01, "atoms'_Hirshfeld_moments_muB": [0.0, 0.1, 0.5, 0.6, 0.2], "moment_of_the_cell_muB": 0.9, "work_function_eV": 4.48, "binding_within_the_cluster_lifted_off_and_frozen_eV": 6.51, "binding_of_that_frozen_cluster_to_the_slab_eV": 27.4, "distance_to_its_periodic_image_ang": 5.8, "atoms_from_its_middle_ang": ["Ru -2.63 4.33 -0.04", "Ru -1.71 1.58 -0.03", "Ru -0.71 -1.02 0.07", "Ru 2.02 -1.12 0.06", "Ru 3.03 -3.78 -0.06"], "nearest_slab_atoms_ang": ["Ta -3.63 2.97 -1.76", "Ta 0.20 0.29 -1.74", "Ta -2.69 0.25 -1.80", "Ta 1.13 -2.45 -1.75", "Ta 4.01 -2.39 -1.79", "Ta -0.75 2.98 -1.78", "Ta -1.69 5.68 -1.84", "Ta 2.07 -5.14 -1.84", "Ta 3.05 0.28 -1.76", "Ta -1.71 -2.41 -1.77", "Ta 4.88 -5.10 -1.68", "Ta -4.51 5.68 -1.70"]}, "heaped": {"shape": "three-dimensional", "raised_atoms": 1, "distances_between_neighbours_ang": [2.45, 2.45, 2.62, 2.62, 2.83, 2.83, 2.83, 2.83], "each_atom's_nearest_in_the_slab_ang": ["Ta 2.45, Ta 2.54", "Ta 2.45, Ta 2.54", "Ta 3.28", "Ta 2.49, Ta 2.49, Ta 2.74", "Ta 2.49, Ta 2.49, Ta 2.74"], "heights_over_the_clean_slab's_highest_atom_but_H_ang": [1.81, 1.81, 3.39, 1.84, 1.84], "largest_move_of_a_slab_atom_but_H_ang": 0.16, "bader_charge_e": -2.85, "atoms'_Hirshfeld_moments_muB": [0.8, 0.8, 2.0, 0.5, 0.5], "moment_of_the_cell_muB": 3.3, "work_function_eV": 4.62, "binding_within_the_cluster_lifted_off_and_frozen_eV": 12.47, "binding_of_that_frozen_cluster_to_the_slab_eV": 18.43, "distance_to_its_periodic_image_ang": 9.4, "atoms_from_its_middle_ang": ["Ru -1.08 -1.53 -0.33", "Ru 1.09 1.53 -0.33", "Ru 0.00 0.00 1.25", "Ru -1.73 1.22 -0.30", "Ru 1.73 -1.22 -0.30"], "nearest_slab_atoms_ang": ["Ta -1.99 -2.81 -2.21", "Ta 1.99 2.81 -2.21", "Ta -0.93 2.76 -2.09", "Ta -2.91 -0.04 -2.09", "Ta 2.91 0.04 -2.09", "Ta 0.93 -2.76 -2.09", "Ta 0.00 0.00 -2.03", "Ta -3.80 2.69 -1.99", "Ta 3.80 -2.69 -1.99"]}}, "lone_adatom": {"binding_against_the_free_atom_eV": {"r²SCAN+rVV10": 6.91, "RPBE": 6.41, "PBEsol": 7.73}, "in_r²SCAN+rVV10": {"each_atom's_nearest_in_the_slab_ang": ["Ta 2.41, Ta 2.41"], "heights_over_the_clean_slab's_highest_atom_but_H_ang": [1.69], "largest_move_of_a_slab_atom_but_H_ang": 0.11, "bader_charge_e": -1.0, "atoms'_Hirshfeld_moments_muB": [0.0], "moment_of_the_cell_muB": 0.0, "work_function_eV": 4.81}}, "free_atom's_unpaired_electrons": {"r²SCAN+rVV10": 4.0, "RPBE": 4.0, "PBEsol": 4.0}, "bulk_metal_cohesive_energy_eV": {"r²SCAN+rVV10": 6.67, "RPBE": 5.98, "PBEsol": 7.77}, "clean_slab_in_r²SCAN+rVV10": {"work_function_eV": 4.99}, "other_runs": "Those of the lone adatom, the clean slab and the other references are in this pair's record of two atoms, and each smaller cluster's in its own.", "run_times": ["search for a cluster's structures on the learned potential PET-MAD-S v1.6.0 (101 atoms): 958 s on 8 vCPUs (AMD EPYC).", "search for a cluster's structures on the learned potential PET-OMat-S v1.0.0 (101 atoms): 598 s on 8 vCPUs (AMD EPYC).", "r²SCAN+rVV10 points of a first look at a cluster (first steps chosen on PET-MAD-S v1.6.0, corrected to them), in the DFT code, 7 runs (101 atoms): 499 to 674 s each on 32 vCPUs (AMD EPYC, Intel Xeon).", "r²SCAN+rVV10 points of a first look at a cluster (first steps chosen on PET-OMat-S v1.0.0, corrected to them), in the DFT code, 5 runs (101 atoms): 527 to 810 s each on 32 vCPUs (AMD EPYC).", "r²SCAN+rVV10 points of a first look at a cluster (first steps chosen on PET-MAD-S v1.6.0, corrected to them), in the DFT code (101 atoms): 1,090 s on 16 vCPUs (AMD EPYC).", "r²SCAN+rVV10 points that relax a cluster (first steps chosen on PET-MAD-S v1.6.0, corrected to them), in the DFT code (101 atoms): 1,045 s on 8 vCPUs (AMD EPYC).", "r²SCAN+rVV10 points that relax a cluster (first steps chosen on PET-MAD-S v1.6.0, corrected to them), in the DFT code (101 atoms): 725 s on 32 vCPUs (AMD EPYC).", "r²SCAN+rVV10 points that relax a cluster (first steps chosen on PET-OMat-S v1.0.0, corrected to them), in the DFT code (101 atoms): 1,756 s on 32 vCPUs (AMD EPYC).", "r²SCAN+rVV10 points that relax a cluster (first steps chosen on PET-MAD-S v1.6.0, corrected to them), in the DFT code (101 atoms): 722 s on 16 vCPUs (AMD EPYC).", "r²SCAN+rVV10 points that relax a cluster, with the search for lower states (first steps chosen on PET-MAD-S v1.6.0, corrected to them), in the DFT code, 3 runs (101 atoms): 1,700 to 3,734 s each on 32 vCPUs (AMD EPYC).", "RPBE points that relax a cluster, with the search for lower states (first steps chosen on PET-MAD-S v1.6.0, corrected to them), in the DFT code, 2 runs (101 atoms): 849 to 881 s each on 32 vCPUs (AMD EPYC).", "PBEsol points that relax a cluster, with the search for lower states (first steps chosen on PET-MAD-S v1.6.0, corrected to them), in the DFT code, 2 runs (101 atoms): 999 to 1,176 s each on 32 vCPUs (AMD EPYC).", "r²SCAN+rVV10 single points of a cluster lifted off its slab, with the search for lower states, in the DFT code, 2 runs (5 atoms): 363 to 1,002 s each on 8 vCPUs (AMD EPYC)."]}